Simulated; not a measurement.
{"formula": "Mn2Pt8P", "space_group": "P4/mmm", "property": "plasma frequency and Fermi velocity", "method": {"name": "r²SCAN", "program": "The DFT code and BoltzTraP2 26.3.1", "known_error": "In our tests on 28 metals, its plasma frequencies missed the measured ones by 13% in the median and were mostly too high, most of all in the magnets Fe and FeSn, at 1.7 and 2.6 times the measured."}, "notes": ["BoltzTraP2 interpolated the bands from 5400 irreducible k-points. The sums over the Fermi surface are at 300 K, without spin–orbit coupling. The plasma frequency is Drude's, unscreened. All electrons are taken to have one mean free path λ, which isn't calculated. Correlations that make electrons heavier are left out.", "These are the figures of the magnetic order that is given, and can change much with that order.", "The remaining notes are on the crystal's structure and ground state.", "r²SCAN can give a metal moments that are too large, or that the real one lacks, and can choose the wrong order."], "structure": {"cell": {"a": 3.908, "c": 10.852}, "sites": [["Mn", "2g", 0, 0, 0.3191], ["Pt", "2e", 0, 0.5, 0.5], ["Pt", "2h", 0.5, 0.5, 0.3193], ["Pt", "4i", 0, 0.5, 0.1336], ["P", "1c", 0.5, 0.5, 0]], "relaxed_in": "r²SCAN", "starting_structure": "a guess, made by putting other elements into another crystal's structure, and relaxing or resizing it with learned potentials"}, "values": {"plasma_frequency_eV": 4.57, "rms_fermi_velocity_1e5_m_per_s": 4.7, "resistivity_times_mean_free_path_1e-16_ohm_m2": 12.7, "lowest_plasma_frequency_eV": 4.26, "highest_plasma_frequency_eV": 4.71, "resistivity_times_mean_free_path_along_best_axis_1e-16_ohm_m2": 12.3, "resistivity_times_mean_free_path_along_worst_axis_1e-16_ohm_m2": 13.6, "spin_polarisation_of_current_percent": 29}, "ground_state": {"method": "r²SCAN", "program": "dft", "energy_above_hull_meV_per_atom": 5, "magnetic_order": "ferromagnetic"}, "notes_on_the_results": {"notes": ["The plasma frequency is 4.71 eV in the ab plane and 4.26 along c, with a root mean square of 4.57.", "The resistivity times λ is 12.3 × 10⁻¹⁶ Ω m² in the ab plane and 13.6 along c, with a harmonic mean of 12.7.", "The mean plasma frequency is 3.67 eV for the majority spin and 2.72 eV for the minority spin, which add in squares. In these sums the two spins have 0.28 and 0.26 states per eV and atom, with root-mean-square velocities of 5.23 and 4.04 × 10⁵ m/s. With one relaxation time, the current's spin polarisation is 29%, in favour of the majority spin."]}, "run_times": {"this_property": ["r²SCAN single point with band energies, 30 runs (11 atoms, 648 k-points, spin-polarised): from 18 s (bands at 56 k-points) to 51 s (bands at 320 k-points) on 16 vCPUs (AMD EPYC), summing to 16 min.", "BoltzTraP2, band interpolation and Boltzmann transport, 5 runs (11 atoms): from 8 s (16 bands, 56 irreducible k-points) to 47 s (17 bands, 1,989 irreducible k-points) on 4 vCPUs (AMD EPYC), summing to 96 s.", "BoltzTraP2, band interpolation and Boltzmann transport (11 atoms, 17 bands, 5,400 irreducible k-points): 4.0 min on 32 vCPUs (AMD EPYC).", "Together these used 6.5 vCPU-hours."]}}